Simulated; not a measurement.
{"formula": "KRaPS4", "space_group": "Pnma", "property": "Bader charges", "method": {"name": "r²SCAN+rVV10, with Bader's analysis of the density", "program": "our DFT code", "known_error": "In our tests on over 100 crystals, our DFT code's and VASP's mean charges of an element differed by 0.01 e in the median, and by about 0.3 e at most, in perchlorates, where our DFT code's match a calculation with all the electrons."}, "notes": ["A Bader charge is not an oxidation state: in a salt it's usually smaller, and in an alloy it also counts how the atoms share the space.", "Our own script averages the atoms' charges, and gives any maximum of the density on a bond between two like atoms of a non-metal or metalloid to those atoms.", "The values leave out spin–orbit coupling.", "The remaining notes are on the crystal's structure and ground state.", "Nearly all the compounds of Ra from which the hull is built are copies of like elements' compounds, so a missing competing phase is likelier than usual.", "The gap in r²SCAN+rVV10 is typically 20 to 30% too narrow, by our tests."], "values": {"mean_charges_e": {"K": 0.86, "Ra": 1.55, "P": 1.57, "S": -0.99}, "mean_basin_volumes_Å3": {"K": 22.9, "Ra": 29.7, "P": 10.0, "S": 33.6}}, "structure": {"cell": {"a": 12.047, "b": 6.735, "c": 10.011}, "sites": [["K", "4c", 0.123, 0.25, 0.1726], ["Ra", "4c", 0.1409, 0.25, 0.6163], ["P", "4c", 0.3165, 0.25, 0.8992], ["S", "4c", 0.4119, 0.25, 0.0704], ["S", "4c", 0.4088, 0.25, 0.7272], ["S", "8d", 0.2175, 0.0044, 0.897]], "relaxed_in": "r²SCAN+rVV10", "starting_structure": "a guess, made by putting other elements into another crystal's structure, with its cell estimated from like compounds, by learned potentials and a fit to DFT's volumes"}, "ground_state": {"method": "r²SCAN+rVV10", "program": "our DFT code", "energy_above_hull_meV_per_atom": 6, "magnetic_order": "none"}, "notes_on_the_results": {"notes": ["The basins leave out 3% of the cell, where the density is under 0.001 electrons per bohr³."]}, "run_times": {"this_property": ["Our DFT code, r²SCAN+rVV10 single point with Bader charges (28 atoms, 54 k-points): 41 s on 16 vCPUs (Intel Xeon)."]}}